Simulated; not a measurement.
{"formula": "TiTa3Mn8", "space_group": "P3m1", "property": "orbital make-up of the electronic states", "method": {"name": "r²SCAN, with Löwdin's projections of the states", "program": "our DFT code", "known_error": "In our tests on 61 crystals, our DFT code and VASP agreed within 0.05 eV on a centre and 1 point on a share nine times in ten, but another choice of orbitals often changes a share by 10 to 60% of itself, and typically moves a centre by 0.1 eV, or by 0.3 for an early metal's d and 0.7 for a metal's p."}, "notes": ["Our DFT code projects the states on free atoms' orbitals, made orthogonal by Löwdin's method, and our own script averages over energy, so counts and shares are approximate.", "A shell's centre is the mean energy of the middle 80% of its filled states, over all its element's atoms, and its marks are the means around their 10% and 90% points. Its count includes its share of the bonds, so a formally empty shell has one too.", "Energies are from the Fermi level, and states are counted down to −12 eV, or −17 for Ti 3d and Ta 5d. A shell may have gaps between its marks, so its centre is a mean and needn't be a level. Weight in a distant band can pull a mark far out, and the centre too.", "Densities of states are of both spins, and are converged to about 5%, except beside narrow peaks and in dips. Those at the Fermi level are averaged over about 0.1 eV, so beside a steep edge they take in its tail.", "The rest of the states lies in shells that aren't named, such as most elements' outer s, or in no orbital, as between the atoms. Most metals' empty p shells aren't projected on, so their neighbours' counts and shares take in part of that weight.", "These states are calculated without spin–orbit coupling, which would split Ta 5d.", "The remaining notes are on the crystal's structure and ground state.", "A non-collinear magnetic order, of which none was calculated, may be lower.", "r²SCAN can give a metal moments that are too large, or that the real one lacks, and can choose the wrong order."], "caution": "The crystal's structure or ground state is in some doubt; see the notes after the results.", "structure": {"cell": {"a": 4.969, "c": 7.961}, "sites": [["Ti", "1a", 0, 0, 0], ["Ta", "1a", 0, 0, 0.363], ["Ta", "1b", "1/3", "2/3", 0.5], ["Ta", "1b", "1/3", "2/3", 0.8618], ["Mn", "1c", "2/3", "1/3", 0.4313], ["Mn", "1c", "2/3", "1/3", 0.9321], ["Mn", "3d", 0.4949, 0.5051, 0.1804], ["Mn", "3d", 0.8381, 0.1619, 0.6823]], "relaxed_in": "r²SCAN", "starting_structure": "a guess, made by putting other elements into another crystal's structure, and relaxing or resizing it with learned potentials"}, "values": {"filled_shells": {"Ti 3d": {"electrons_per_atom": 2.9, "centre_eV": -1.69, "lower_mark_eV": -4.1, "upper_mark_eV": -0.4}, "Ta 5d": {"electrons_per_atom": 4.2, "centre_eV": -2.2, "lower_mark_eV": -4.5, "upper_mark_eV": -0.5}, "Mn 3d": {"electrons_per_atom": 5.7, "centre_eV": -2.8, "lower_mark_eV": -4.3, "upper_mark_eV": -0.9}}, "states_at_the_fermi_level_per_eV_per_atom": 0.74, "mean_states_per_eV_per_atom_in_ranges_from_the_fermi_level": {"−1.5 to 0 eV": 1.03, "−0.3 to 0 eV": 0.61, "0 to 0.3 eV": 0.79, "0 to 1.5 eV": 1.13}, "shares_at_the_fermi_level_percent": {"Mn 3d": 49, "Ta 5d": 31, "Ti 3d": 11, "the rest": 10}, "states_at_the_fermi_level_per_eV_per_atom_of_its_element": {"Ti 3d": 0.94, "Ta 5d": 0.91, "Mn 3d": 0.54}}, "ground_state": {"method": "r²SCAN", "program": "our DFT code", "energy_above_hull_meV_per_atom": 3, "magnetic_order": "antiferromagnetic"}, "notes_on_the_results": {"notes": ["Within 1.5 eV of the Fermi level the density of states, per eV and atom and averaged over about 0.1 eV, is highest (1.49) at −1.25 eV. It stays above half of that from −2.33 to −0.33 eV, which reaches beyond those 1.5 eV. Within 1.5 eV of the Fermi level it is lowest (0.58) at −0.15 eV.", "The remaining notes are on the crystal's structure and ground state.", "In its magnetic order, a distortion strains the crystal by up to 1.3% and shifts atoms by up to 0.08 Å, which is averaged out in the structure that is given."]}, "run_times": {"this_property": ["Our DFT code, r²SCAN single point with density of states (24 atoms, 175 k-points, 936-point k-mesh for the density of states, spin-polarised): 11 min on 16 vCPUs (AMD EPYC)."]}}